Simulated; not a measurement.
{"property": "binding of a point defect to a dislocation", "host": "W", "host_structure": "bcc", "dislocation": "1/2⟨111⟩ edge dislocation", "burgers_vector": "1/2⟨111⟩, 2.73 Å long", "line": "⟨112⟩", "glide_plane": "{110}", "defect": "Si in place of W", "series": ["Substitutes for W, and its vacancy, at the 1/2⟨111⟩ edge dislocation in W, by defect", "Si in place of W at the dislocations of W, by dislocation", "Substitutional Si at the 1/2⟨111⟩ edge dislocation in bcc elements, by host"], "definition": "The defect's energy in the perfect crystal less that at its best place found at the core, each over the same cell without it, so that a positive value means attraction. The defect is defined by the atoms added and removed, and may take any shape.", "cell": "A periodic cell of 609 atoms, 7.7 Å long along the line, has two straight dislocations of opposite sign. Each lies 24 Å from the nearest other, and the cell was strained to cancel its mean normal stresses across the line, which leaves shear stresses of up to 0.2 GPa. One dislocation takes the defect.", "method": "Plane-wave PAW DFT in our DFT code, at 0 K, with no vibrations or spin–orbit coupling. Every run has a cutoff of 330 eV (the middle of its fade, and below the program's default for many elements), with our DFT code's larger frozen core for W, and Gaussian smearing of 0.25 eV. PBEsol relaxed the structures, at its own lattice. The values in r²SCAN and RPBE are single points on those, scaled to each one's own volume. Each supercell's energy follows our DFT code's search for lower electronic states, magnetic ones included. The reference is a perfect supercell of 216 atoms with the same length along the line. Forces are under 0.02 eV/Å, with the atoms over 11 Å across the line from the defect held, on a 1×1×2 k-mesh that is shifted by a quarter step. Half-shifted meshes of 2×2×8 and 3×3×8 in the two cells, run from the same moments with no new search, change PBEsol's binding by +0.11 eV, which is added to each method's value. They also decide between places within 0.08 eV.", "search": "At the core the learned potential PET-MAD made 48 relaxations, from unlike sites and from random leaps. DFT relaxed 6 structures: the lowest of those and some sites picked for their strain or bonding. The perfect crystal was searched likewise, with 1 in DFT.", "known_errors": "This kind of calculation narrowly missed its check against measurements. r²SCAN gave 9 of 13 bindings within a factor of 1.5 (median error 18%), while H in Al, N in Fe, O in Ta and Ag in Al were 36 to 70% too weak. Differences between like cases had 13 of 16 signs right, but a median error of 53%, where 50% was allowed. That covers only the hosts Al, Fe, Ni, Cu, Ag, Ta and W. In a test with embedded-atom potentials, this cell bound a vacancy 6% more strongly in W and 2% more strongly in Fe than a cell over twice as wide. In 5 DFT repeats, a line at least half as long again changed the binding by 0.015 eV (3%) on average. In 11 random cases, a search twice as wide and from another seed changed none by over 0.03 eV (3%). On nine bindings in Al, Cu, Mo and W, eight of them in smaller cells, r²SCAN in VASP differed by 0.012 eV (2%) on average, and by at most 0.035 eV (9%). On 27 in Al, Nb and Ta it differed by 0.029 eV (4%) on average, and most for Fe, whose moments differed too: by 0.12 eV (14%) in Ta, and by 0.23 eV in Nb, where our DFT code found no binding. In 58 tests of r²SCAN, PBEsol and RPBE on small cells, these settings gave forces within 0.5% of those at 600 eV with the default cores.", "binding_energy_eV": {"PBEsol": 1.4, "r²SCAN": 1.55, "RPBE": 1.4}, "agreement": "All find attraction. They span 0.15 eV, or 10% of their mean size.", "by_place": {"about": "PBEsol's binding at each unlike place that it relaxed, on the relaxations' mesh, plus the finer meshes' change of the best place's binding. So the other rows can be 0.1 eV off.", "columns": ["x from the core's middle (Å)", "y", "the clean site's volume (% over the crystal's)", "nearest atoms", "binding (eV)"], "rows": [[-0.2, -0.7, -2.8, "12 W at 2.45–3.05 Å", 1.4], [0.7, -0.7, -3.0, "11 W at 2.44–3.02 Å", 1.38], [-1.0, -0.7, -2.9, "10 W at 2.44–3.00 Å", 1.35], [0.6, 1.8, 16.7, "10 W at 2.56–3.15 Å", 0.64], [-0.2, -2.9, -5.0, "14 W at 2.59–3.14 Å", 0.39], [-4.7, -14.0, -0.1, "14 W at 2.72–3.15 Å", -0.02, "between the dislocations"]]}, "structures_in_PBEsol": {"about": "Of the main states. Atoms are given in Å from the guest, with z along the line, and at the core y normal to {110}. The crystal's nearest neighbours are 2.73 Å apart. A Löwdin charge depends on its basis, and suits only a comparison of the two places.", "clean_core": {"atoms_unlike_the_crystal's_by_common_neighbour_analysis_in_7.73_ang_of_line": {"other": 12}}, "at_the_core": {"ang_from_the_core's_middle": 0.7, "side": "the extra half-plane's (compressed)", "clean_site's_Voronoi_volume_percent_over_the_crystal's": -2.8, "nearest_atoms": "12 W at 2.45–3.05 Å", "ang_off_its_site": 0.06, "host_atoms_that_moved_over_0.3_bonds": 0, "Lowdin_charge_e": -0.26, "moment_added_to_the_cell_muB": 0.0, "atoms": ["Si 0.00 0.00 0.00", "W 2.44 0.16 0.10", "W -2.44 0.18 -0.07", "W 0.87 -2.18 -1.26", "W -0.87 -2.17 1.28", "W -0.82 0.05 -2.61", "W 0.57 2.36 1.27", "W 0.82 0.05 2.62", "W -0.66 2.36 -1.26", "W 1.64 0.08 -2.47", "W -1.64 0.10 2.50", "W -1.73 -2.13 -1.29", "W 1.72 -2.15 1.32", "W 2.72 2.48 -1.24", "W -2.76 2.50 1.27"]}, "in_the_perfect_crystal": {"nearest_atoms": "14 W at 2.73–3.14 Å", "ang_off_its_site": 0.0, "host_atoms_that_moved_over_0.3_bonds": 0, "Lowdin_charge_e": -0.28, "moment_added_to_the_cell_muB": 0.0, "atoms": ["Si 0.00 0.00 0.00", "W -0.91 2.23 1.29", "W 0.91 -2.23 -1.29", "W 0.91 0.00 2.58", "W -0.91 0.00 -2.58", "W 2.74 0.00 0.00", "W -2.74 0.00 0.00", "W -0.91 -2.24 1.29", "W 0.91 2.24 -1.29", "W 1.81 2.21 1.28", "W -1.81 -2.22 -1.28", "W -1.81 2.22 -1.28", "W 1.81 -2.22 1.28", "W 1.81 0.00 -2.56", "W -1.81 0.00 2.56"]}}, "run_times": ["PBEsol relaxation of the host alone in the dipole's cell, with a search for lower electronic states, in our DFT code (609 atoms): 160 s on one H200.", "a search of a defect's sites and shapes, with the learned potential PET-MAD, 2 runs (216 to 609 atoms): 82 to 127 s each on 16 vCPUs (Intel Xeon).", "PBEsol relaxation of the defect in the dipole's cell, with a search for lower electronic states, in our DFT code, 4 runs (609 atoms): 121 to 129 s each on one H100.", "PBEsol relaxation of the defect in the dipole's cell, with a search for lower electronic states, in our DFT code, 2 runs (609 atoms): 132 to 136 s each on one H200.", "PBEsol single point of the host alone in the dipole's cell, on a finer mesh, in our DFT code (609 atoms): 91 s on one H200.", "PBEsol single point of the defect in the dipole's cell, on a finer mesh, in our DFT code (609 atoms): 84 s on one H100.", "PBEsol single point of the defect in the dipole's cell, on a finer mesh, in our DFT code, 2 runs (609 atoms): 84 to 86 s each on one H200.", "r²SCAN single point of the defect in the dipole's cell, with a search for lower electronic states, in our DFT code (609 atoms): 190 s on one H100.", "r²SCAN single point of the host alone in the dipole's cell, with a search for lower electronic states, in our DFT code (609 atoms): 192 s on one H200.", "RPBE single point of the defect in the dipole's cell, with a search for lower electronic states, in our DFT code (609 atoms): 104 s on one H100.", "RPBE single point of the host alone in the dipole's cell, with a search for lower electronic states, in our DFT code (609 atoms): 109 s on one H200.", "PBEsol relaxation of the host alone in the perfect supercell, with a search for lower electronic states, in our DFT code (216 atoms): 879 s on 8 vCPUs (AMD EPYC).", "PBEsol relaxation of the defect in the perfect supercell, with a search for lower electronic states, in our DFT code (216 atoms): 1,125 s on 8 vCPUs (AMD EPYC).", "PBEsol single point of the host alone in the perfect supercell, on a finer mesh, in our DFT code (216 atoms): 26 s on one H200.", "PBEsol single point of the defect in the perfect supercell, on a finer mesh, in our DFT code (216 atoms): 25 s on one H200.", "r²SCAN single point of the defect in the perfect supercell, with a search for lower electronic states, in our DFT code (216 atoms): 1,279 s on 8 vCPUs (AMD EPYC).", "r²SCAN single point of the host alone in the perfect supercell, with a search for lower electronic states, in our DFT code (216 atoms): 1,447 s on 8 vCPUs (AMD EPYC).", "RPBE single point of the defect in the perfect supercell, with a search for lower electronic states, in our DFT code (216 atoms): 1,004 s on 8 vCPUs (AMD EPYC).", "RPBE single point of the host alone in the perfect supercell, with a search for lower electronic states, in our DFT code (216 atoms): 934 s on 8 vCPUs (AMD EPYC)."]}